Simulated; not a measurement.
{"formula": "Ca2GeSe4", "space_group": "Pnma", "property": "effective masses", "method": {"name": "r²SCAN+rVV10 without spin–orbit coupling or phonons, as the bare bands' conductivity masses, averaged over each edge's carriers at 300 K", "program": "The DFT code and BoltzTraP2 26.3.1", "known_error": "In our tests against HSE06 with spin–orbit coupling, r²SCAN's mean masses were 8% off for the electrons of 12 semiconductors and 13% off for the holes of nine, which were mostly too light."}, "notes": ["A carrier's mass is the harmonic mean over directions.", "The distance to the next band is the least at one k-point, among the states within 0.1 eV of the edge.", "Coordinates of k are in the reciprocal axes of the conventional cell.", "The remaining notes are on the crystal's structure and ground state.", "The gap in r²SCAN+rVV10 is typically 20 to 30% too narrow, by our tests."], "caution": "The crystal's structure or ground state is in some doubt; see the notes after the results.", "values": {"electron_mass_mₑ": 1.0, "electron_masses_by_direction_mₑ": {"along b": 0.63, "along c": 1.2, "along a": 2.2}, "electron_density_of_states_mass_mₑ": 1.8, "effective_density_of_conduction_states_at_300_K_per_cm3": 6.1e+19, "conduction_bottom_at": "near k = (0, 0, 0.38)", "distance_to_the_next_conduction_band_eV": 0.0, "hole_mass_mₑ": 1.4, "hole_masses_by_direction_mₑ": {"along b": 0.95, "along a": 1.3, "along c": 3.2}, "hole_density_of_states_mass_mₑ": 2.4, "effective_density_of_valence_states_at_300_K_per_cm3": 9.4e+19, "valence_top_at": "Γ", "distance_to_the_next_valence_band_eV": 0.0}, "structure": {"cell": {"a": 14.154, "b": 8.543, "c": 6.61}, "sites": [["Ca", "4a", 0, 0, 0], ["Ca", "4c", 0.2272, 0.25, 0.4786], ["Ge", "4c", 0.4077, 0.25, 0.9027], ["Se", "4c", 0.0622, 0.25, 0.7356], ["Se", "4c", 0.408, 0.25, 0.2557], ["Se", "8d", 0.1713, 0.5343, 0.2533]], "relaxed_in": "r²SCAN+rVV10", "starting_structure": "a guess, made by putting other elements into another crystal's structure, and relaxing or resizing it with learned potentials"}, "ground_state": {"method": "r²SCAN+rVV10", "program": "dft", "energy_above_hull_meV_per_atom": 20, "magnetic_order": "none"}, "notes_on_the_results": {"notes": ["Two bands meet at the valence top, to within 5 meV.", "The remaining notes are on the crystal's structure and ground state.", "Learned potentials relaxed some other structures of this formula and put them higher, and DFT didn't calculate them, so one may still be lower."]}, "run_times": {"this_property": ["r²SCAN+rVV10 single point with band energies, 6 runs (28 atoms, 12 k-points): from 24 s (bands at 24 k-points) to 2.6 min (bands at 244 k-points) on 16 vCPUs (AMD EPYC), summing to 12 min.", "r²SCAN+rVV10 single point with band energies (28 atoms, 12 k-points, bands at 1 k-point): 21 s on 4 vCPUs (AMD EPYC).", "BoltzTraP2, band interpolation and Boltzmann transport (28 atoms, 14 bands, 642 irreducible k-points): 16 s on 4 vCPUs (AMD EPYC).", "Together these used 3.2 vCPU-hours."]}}